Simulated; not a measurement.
{"material": "P6/mmm BaAg₅(10-10) on R-3m CuAlO₂(01-12)", "family": "metals on semiconductors and insulators", "design": {"substrate": "CuAlO2", "film": "BaAg5", "fit": 1}, "method": "One abrupt interface between two stoichiometric slabs in vacuum, at 0 K, with the film strained to the substrate. Indices are on the axes of each space group's standard setting. Each crystal was relaxed beforehand in r²SCAN+rVV10 in VASP. The learned potential PET-MAD ranked its faces and endings, and with D3 chose the arrangement, and but for magnetic metals and some other magnets set the film's thinning and inner displacements and each slab's far face, which DFT holds as they are. r²SCAN+rVV10 in our DFT code (PAW, 480 eV, dipole correction) relaxed up to 6 Å on each side of the interface, and the same atoms of each slab alone, for up to three pairs of endings. The values are those of the pair with the highest work of separation less the cost of its two cuts, which is the potential's less what the bare slabs gain in DFT. Band edges are those of the unstrained bulk crystals in HSE06, plus any spin–orbit shift from r²SCAN in VASP, lined up by the atoms' potentials in each slab's middle, and followed to the interface along any field there.", "check_against_measurements": {"summary": "The barriers were compared with published measurements on 249 pairs, whatever face was measured and with a pair's two barriers related by its measured gap, and were 0.45 eV off for electrons and 0.53 for holes (root mean square), with the largest misses on wide gaps. Their differences between two substrates under one metal beat predicting none, though for electrons only narrowly without the gaps of over 5 eV, but those between two metals on one substrate didn't: they were 0.44 eV off against 0.38, though 70% of those measured at 0.2 eV or more had the right sign. The works were compared with those of 62 pairs, mostly from liquid drops on ceramics or glass and then raised by 28% (the median by which the solid metals' calculated surface energies exceed their liquids' measured surface tensions), and were 0.76 J/m² too high on average, most of all on nitrides, SiC and diamond, and their differences were worse than predicting none (1.04 against 0.54 J/m²). The dipole is unchecked. Where two metals' barriers were calculated to differ by 0.65 eV or more, the measured difference was typically a third of that, so a ranking of metals is the calculation's, and may not hold in real contacts. The 25 electron barriers that were calculated at 0.6 eV or less, with 1.5 eV or more for holes, were 0.5 eV too low on average. About a fifth of the library was added after this comparison: most of its magnets, ordered alloys and semimetals, every crystal of over 24 atoms, and those with Pr, Nd or a noble gas. Eleven electron barriers with those metals, seven of them Cr's, were then 0.77 eV off, or 0.43 without Cr on BN, which was 2.2 eV too low. Three more were stopped unfinished.", "properties": {"electron barrier": {"bar": "missed, with an error in a change of substrate of 0.63 eV, against a bar of 0.40 and 1.31 for predicting no change", "least_change_taken_as_resolved": "0.65 eV"}, "hole barrier": {"bar": "missed, with an error in a change of substrate of 0.80 eV, against a bar of 0.40 and 1.71 for predicting no change", "least_change_taken_as_resolved": "0.8 eV"}}, "failed": {"a barrier's change between two metals on one substrate": "an error of 0.44 eV, against a bar of 0.40 and 0.38 for predicting no change", "work of separation": "an error in a change of 1.04 J/m², against a bar of 0.45 and 0.54 for predicting no change"}}, "known_limit": "Against measurements of liquid metals on crystals with a gap, this method's works of separation did worse than predicting no change. They are those of ideal, clean faces, and can be many times the measured ones, above all on diamond, SiC and nitrides. Our DFT code often warns that a k-mesh, which is shifted off Γ, lacks the crystal's symmetry. For 107 bulk crystals with that warning, the HSE06 gaps were within 0.1 eV of VASP's. Its effect on the slabs is untested.", "warnings": ["Nothing tests how far the two crystals would react in time, or whether this interface could be grown. Other faces, endings or oxygen contents can give very different values."], "substrate": {"formula": "CuAlO2", "space_group": "R-3m", "lattice_lengths_A": [2.834, 2.834, 16.945], "face": "(01-12)", "cells_in_the_ending": 1, "outer_planes_before_relaxing": "O, CuAl at 0.5 Å, O at 1.0 Å, O at 2.4 Å", "on_the_relaxed_bare_face": "each element's outermost atom lies at a depth of 0.0 Å for O, 0.5 Å for Cu and 0.6 Å for Al", "hse06_gap_eV": 3.5, "r2scan_rvv10_gap_without_spin_orbit_coupling_eV": 2.24, "spin_orbit_coupling_included": true, "bare_ionisation_energy_eV": 5.93, "bare_electron_affinity_eV": 2.43}, "film": {"formula": "BaAg5", "space_group": "P6/mmm", "lattice_lengths_A": [5.825, 5.825, 4.541], "face": "(10-10)", "cells_in_the_ending": 1, "outer_planes_before_relaxing": "BaAg, Ag at 1.7 Å, Ag₂ at 2.5 Å", "on_the_relaxed_bare_face": "each element's outermost atom lies at a depth of 0.0 Å for Ba and 0.2 Å for Ag", "note": "The lattice lengths are the unstrained crystal's, and the bare levels the strained film's.", "bare_work_function_eV": 2.8}, "fit": "3 cells of BaAg₅(10-10) on 5 of CuAlO₂(01-12), with [1-210] along [01-1-1], in 83.3 Å² and 214 atoms; the film is strained by +4.0% and +1.0% in the plane and −2.5% along its normal", "values": {"electron_barrier_eV": 0.98, "hole_barrier_eV": 2.52, "work_of_separation_J_per_m2": 1.07, "shortest_distance_across_A": 2.55, "interface_dipole_eV": -0.61}, "standard_errors": {}, "definitions": {"electron_barrier_eV": "The substrate's conduction edge less the Fermi level.", "hole_barrier_eV": "The Fermi level less the substrate's valence edge.", "work_of_separation_J_per_m2": "The energy to part the interface into two relaxed slabs, with the film still strained.", "shortest_distance_across_A": "The shortest distance between an atom of the substrate and one of the film.", "interface_dipole_eV": "How far joining raises the film's levels against the substrate's, from where a common vacuum level puts them."}, "search": ["the learned potential PET-MAD, with D3's dispersion, relaxed 32 placings of 2 pairs of endings, and has a work of separation of 1.10 J/m² for this one", "CuAlO₂ ends, before relaxing and in one cell of its face, in O, CuAl at 0.5 Å, O at 1.0 Å, O at 2.4 Å", "BaAg₅ ends, before relaxing and in one cell of its face, in BaAg, Ag at 1.7 Å, Ag₂ at 2.5 Å"], "other_endings": ["in the same DFT with BaAg₅ ending in Ag, Ag₂ at 0.8 Å, Ag at 1.7 Å, which ranks 0.19 J/m² behind: electron barrier 1.55 eV, hole barrier 1.94 eV, dipole +0.29 eV and work of separation 0.87 J/m², with a bare work function of 4.28 eV for BaAg₅ and Ag–Cu nearest across (its joined cell's furthest atom, of Ag, moved 0.25 Å)"], "bonding": "shortest distance across 2.55 Å (Ba–O, the film's atom first); contacts within 1.17 times their covalent radii and 0.7 Å of both atoms' shortest: Ba–O 6.0 per nm² at 2.55–3.01 Å, Ag–Al 2.4 per nm² at 2.97–3.11 Å, Ba–Cu 3.6 per nm² at 3.19–3.28 Å", "structure": {"cell_A": [[0.0, 5.881, 0.0], [-14.172, 0.0, 0.0], [0.0, 0.0, 46.08]], "symbols": "O Cu Al O O Cu Al O O Cu Al O O Cu Al O O Cu Al O O Cu Al O O Cu Al O O Cu Al O O Cu Al O O Cu Al O O Cu Al O O Cu Al O O Cu Al O O Cu Al O O Cu Al O O Cu Al O O Cu Al O O Cu Al O O Cu Al O O Cu Al O O Cu Al O O Cu Al O O Cu Al O O Cu Al O O Cu Al O O Cu Al O O Cu Al O O Cu Al O O Cu Al O O Cu Al O O Cu Al O O Cu Al O O Cu Al O O Cu Al O O Cu Al O O Cu Al O O Cu Al O O Cu Al O O Cu Al O O Cu Al O Ag Ag Ag Ag Ba Ag Ag Ag Ag Ag Ba Ag Ag Ag Ag Ag Ba Ag Ag Ag Ag Ag Ba Ag Ag Ag Ag Ag Ba Ag Ag Ag Ag Ag Ba Ag Ag Ag Ag Ag Ba Ag Ag Ag Ag Ag Ba Ag Ag Ag Ag Ag Ba Ag", "substrate_atoms": 160, "positions_from_the_learned_potential_A": [[-9.92, 2.82, 6.65], [-9.92, 1.03, 7.13], [-11.34, 3.79, 7.21], [-9.92, 5.09, 7.56], [-11.34, 3.54, 9.04], [-11.34, 1.75, 9.52], [-9.92, 4.71, 9.49], [-11.34, 5.85, 9.99], [-9.92, 4.25, 11.34], [-9.92, 2.47, 11.85], [-11.34, 5.41, 11.85], [-9.92, 0.68, 12.37], [-11.34, 4.94, 13.69], [-11.34, 3.15, 14.21], [-9.92, 0.21, 14.21], [-11.34, 1.36, 14.73], [-9.92, 5.62, 16.05], [-9.92, 3.83, 16.57], [-11.34, 0.89, 16.57], [-9.92, 2.04, 17.09], [-11.34, 0.42, 18.41], [-11.34, 4.51, 18.92], [-9.92, 1.57, 18.92], [-11.34, 2.72, 19.45], [-9.92, 1.12, 20.8], [-9.92, 5.21, 21.26], [-11.34, 2.26, 21.27], [-9.93, 3.43, 21.77], [-11.33, 1.84, 23.2], [-11.37, 0.04, 23.78], [-9.93, 3.08, 23.56], [-11.32, 4.09, 24.29], [-7.09, 2.82, 6.65], [-7.09, 1.03, 7.13], [-8.5, 3.79, 7.21], [-7.09, 5.09, 7.56], [-8.5, 3.54, 9.04], [-8.5, 1.75, 9.52], [-7.09, 4.71, 9.49], [-8.5, 5.85, 9.99], [-7.09, 4.25, 11.34], [-7.09, 2.47, 11.85], [-8.5, 5.41, 11.85], [-7.09, 0.68, 12.37], [-8.5, 4.94, 13.69], [-8.5, 3.15, 14.21], [-7.09, 0.21, 14.21], [-8.5, 1.36, 14.73], [-7.09, 5.62, 16.05], [-7.09, 3.83, 16.57], [-8.5, 0.89, 16.57], [-7.09, 2.04, 17.09], [-8.5, 0.42, 18.41], [-8.5, 4.51, 18.92], [-7.09, 1.57, 18.92], [-8.5, 2.72, 19.46], [-7.09, 1.11, 20.8], [-7.08, 5.2, 21.28], [-8.5, 2.27, 21.28], [-7.08, 3.42, 21.82], [-8.52, 1.84, 23.2], [-8.46, 0.01, 23.56], [-7.08, 3.04, 23.67], [-8.52, 4.1, 24.18], [-4.25, 2.82, 6.65], [-4.25, 1.03, 7.13], [-5.67, 3.79, 7.21], [-4.25, 5.09, 7.56], [-5.67, 3.54, 9.04], [-5.67, 1.75, 9.52], [-4.25, 4.71, 9.49], [-5.67, 5.85, 9.99], [-4.25, 4.25, 11.34], [-4.25, 2.47, 11.85], [-5.67, 5.41, 11.85], [-4.25, 0.68, 12.37], [-5.67, 4.94, 13.69], [-5.67, 3.15, 14.21], [-4.25, 0.21, 14.21], [-5.67, 1.36, 14.73], [-4.25, 5.62, 16.05], [-4.25, 3.83, 16.57], [-5.67, 0.89, 16.57], [-4.25, 2.04, 17.09], [-5.67, 0.42, 18.41], [-5.67, 4.51, 18.92], [-4.25, 1.57, 18.92], [-5.67, 2.72, 19.46], [-4.25, 1.12, 20.79], [-4.25, 5.21, 21.26], [-5.68, 2.26, 21.28], [-4.25, 3.43, 21.76], [-5.65, 1.84, 23.19], [-5.71, 0.0, 23.58], [-4.25, 3.07, 23.55], [-5.65, 4.09, 24.2], [-1.42, 2.82, 6.65], [-1.42, 1.03, 7.13], [-2.83, 3.79, 7.21], [-1.42, 5.09, 7.56], [-2.84, 3.54, 9.04], [-2.83, 1.75, 9.52], [-1.42, 4.71, 9.49], [-2.83, 5.85, 9.99], [-1.42, 4.25, 11.34], [-1.42, 2.47, 11.85], [-2.83, 5.41, 11.85], [-1.42, 0.68, 12.37], [-2.83, 4.94, 13.69], [-2.83, 3.15, 14.21], [-1.42, 0.21, 14.21], [-2.83, 1.36, 14.73], [-1.42, 5.62, 16.05], [-1.42, 3.83, 16.57], [-2.83, 0.89, 16.57], [-1.42, 2.04, 17.09], [-2.83, 0.42, 18.41], [-2.83, 4.51, 18.92], [-1.42, 1.57, 18.92], [-2.83, 2.72, 19.46], [-1.41, 1.11, 20.8], [-1.42, 5.21, 21.29], [-2.83, 2.26, 21.27], [-1.43, 3.42, 21.81], [-2.85, 1.83, 23.2], [-2.79, 0.02, 23.7], [-1.44, 3.05, 23.65], [-2.87, 4.09, 24.26], [-12.76, 2.82, 6.65], [-12.75, 1.03, 7.13], [-0.0, 3.79, 7.21], [-12.76, 5.09, 7.56], [-0.0, 3.54, 9.04], [-14.17, 1.75, 9.52], [-12.76, 4.71, 9.49], [-0.0, 5.85, 9.99], [-12.75, 4.25, 11.34], [-12.75, 2.47, 11.85], [0.0, 5.41, 11.85], [-12.75, 0.68, 12.37], [-14.17, 4.94, 13.69], [0.0, 3.15, 14.21], [-12.75, 0.21, 14.21], [0.0, 1.36, 14.73], [-12.75, 5.62, 16.05], [-12.75, 3.83, 16.57], [-14.17, 0.89, 16.57], [-12.75, 2.04, 17.09], [0.0, 0.42, 18.41], [0.0, 4.51, 18.92], [-12.75, 1.57, 18.92], [-0.0, 2.73, 19.47], [-12.76, 1.12, 20.8], [-12.75, 5.21, 21.28], [-0.0, 2.27, 21.29], [-12.74, 3.43, 21.8], [-14.17, 1.85, 23.21], [-0.01, 0.01, 23.54], [-12.73, 3.07, 23.62], [-0.0, 4.1, 24.17], [-9.27, 4.76, 39.43], [-11.63, 0.3, 38.73], [-11.63, 3.34, 38.73], [-9.27, 1.82, 38.17], [-9.27, 4.76, 36.32], [-11.63, 1.82, 36.35], [-9.26, 1.82, 34.74], [-11.63, 3.29, 33.9], [-11.63, 0.35, 33.9], [-9.26, 4.76, 33.06], [-9.26, 1.82, 31.44], [-11.63, 4.76, 31.44], [-9.26, 4.76, 29.82], [-11.63, 0.38, 29.05], [-11.62, 3.31, 28.98], [-9.28, 1.87, 28.18], [-9.43, 4.81, 26.5], [-11.71, 1.74, 26.55], [-13.99, 4.76, 39.43], [-2.18, 0.3, 38.73], [-2.18, 3.34, 38.73], [-13.99, 1.82, 38.17], [-14.0, 4.76, 36.32], [-2.18, 1.82, 36.35], [-13.99, 1.82, 34.74], [-2.18, 3.29, 33.9], [-2.18, 0.35, 33.9], [-13.99, 4.76, 33.06], [-13.99, 1.82, 31.44], [-2.18, 4.76, 31.44], [-14.0, 4.75, 29.86], [-2.19, 0.37, 29.02], [-2.19, 3.31, 28.96], [-14.0, 1.9, 28.23], [-13.95, 4.85, 26.59], [-2.09, 1.74, 26.53], [-4.55, 4.76, 39.43], [-6.91, 0.3, 38.73], [-6.91, 3.34, 38.73], [-4.54, 1.82, 38.17], [-4.55, 4.76, 36.32], [-6.9, 1.82, 36.35], [-4.54, 1.82, 34.74], [-6.9, 3.29, 33.9], [-6.9, 0.35, 33.9], [-4.54, 4.76, 33.06], [-4.54, 1.82, 31.44], [-6.9, 4.76, 31.44], [-4.55, 4.76, 29.81], [-6.9, 0.36, 28.98], [-6.91, 3.31, 28.95], [-4.54, 1.88, 28.16], [-4.47, 4.83, 26.46], [-6.95, 1.78, 26.52]], "relaxed_positions_A": [[-9.92, 2.82, 6.65], [-9.92, 1.03, 7.13], [-11.34, 3.79, 7.21], [-9.92, 5.09, 7.56], [-11.34, 3.54, 9.04], [-11.34, 1.75, 9.52], [-9.92, 4.71, 9.49], [-11.34, 5.85, 9.99], [-9.92, 4.25, 11.34], [-9.92, 2.47, 11.85], [-11.34, 5.41, 11.85], [-9.92, 0.68, 12.37], [-11.34, 4.94, 13.69], [-11.34, 3.15, 14.21], [-9.92, 0.21, 14.21], [-11.34, 1.36, 14.73], [-9.92, 5.62, 16.05], [-9.92, 3.83, 16.57], [-11.34, 0.89, 16.57], [-9.92, 2.04, 17.09], [-11.34, 0.42, 18.41], [-11.34, 4.51, 18.92], [-9.92, 1.57, 18.92], [-11.34, 2.73, 19.44], [-9.92, 1.12, 20.77], [-9.92, 5.22, 21.26], [-11.34, 2.25, 21.28], [-9.93, 3.43, 21.75], [-11.32, 1.82, 23.14], [-11.36, 0.02, 23.74], [-9.93, 3.05, 23.55], [-11.31, 4.08, 24.23], [-7.09, 2.82, 6.65], [-7.09, 1.03, 7.13], [-8.5, 3.79, 7.21], [-7.09, 5.09, 7.56], [-8.5, 3.54, 9.04], [-8.5, 1.75, 9.52], [-7.09, 4.71, 9.49], [-8.5, 5.85, 9.99], [-7.09, 4.25, 11.34], [-7.09, 2.47, 11.85], [-8.5, 5.41, 11.85], [-7.09, 0.68, 12.37], [-8.5, 4.94, 13.69], [-8.5, 3.15, 14.21], [-7.09, 0.21, 14.21], [-8.5, 1.36, 14.73], [-7.09, 5.62, 16.05], [-7.09, 3.83, 16.57], [-8.5, 0.89, 16.57], [-7.09, 2.04, 17.09], [-8.5, 0.42, 18.41], [-8.5, 4.51, 18.92], [-7.09, 1.57, 18.92], [-8.5, 2.73, 19.44], [-7.09, 1.1, 20.77], [-7.08, 5.19, 21.29], [-8.49, 2.26, 21.29], [-7.08, 3.41, 21.81], [-8.53, 1.81, 23.16], [-8.48, -0.02, 23.54], [-7.08, 2.97, 23.73], [-8.52, 4.08, 24.15], [-4.25, 2.82, 6.65], [-4.25, 1.03, 7.13], [-5.67, 3.79, 7.21], [-4.25, 5.09, 7.56], [-5.67, 3.54, 9.04], [-5.67, 1.75, 9.52], [-4.25, 4.71, 9.49], [-5.67, 5.85, 9.99], [-4.25, 4.25, 11.34], [-4.25, 2.47, 11.85], [-5.67, 5.41, 11.85], [-4.25, 0.68, 12.37], [-5.67, 4.94, 13.69], [-5.67, 3.15, 14.21], [-4.25, 0.21, 14.21], [-5.67, 1.36, 14.73], [-4.25, 5.62, 16.05], [-4.25, 3.83, 16.57], [-5.67, 0.89, 16.57], [-4.25, 2.04, 17.09], [-5.67, 0.42, 18.41], [-5.67, 4.51, 18.92], [-4.25, 1.57, 18.92], [-5.67, 2.73, 19.44], [-4.25, 1.12, 20.76], [-4.25, 5.22, 21.26], [-5.68, 2.26, 21.28], [-4.25, 3.43, 21.74], [-5.64, 1.81, 23.15], [-5.7, -0.01, 23.57], [-4.25, 3.05, 23.53], [-5.64, 4.08, 24.16], [-1.42, 2.82, 6.65], [-1.42, 1.03, 7.13], [-2.83, 3.79, 7.21], [-1.42, 5.09, 7.56], [-2.84, 3.54, 9.04], [-2.83, 1.75, 9.52], [-1.42, 4.71, 9.49], [-2.83, 5.85, 9.99], [-1.42, 4.25, 11.34], [-1.42, 2.47, 11.85], [-2.83, 5.41, 11.85], [-1.42, 0.68, 12.37], [-2.83, 4.94, 13.69], [-2.83, 3.15, 14.21], [-1.42, 0.21, 14.21], [-2.83, 1.36, 14.73], [-1.42, 5.62, 16.05], [-1.42, 3.83, 16.57], [-2.83, 0.89, 16.57], [-1.42, 2.04, 17.09], [-2.83, 0.42, 18.41], [-2.83, 4.51, 18.92], [-1.42, 1.57, 18.92], [-2.83, 2.73, 19.44], [-1.41, 1.1, 20.77], [-1.42, 5.2, 21.29], [-2.82, 2.26, 21.28], [-1.42, 3.41, 21.81], [-2.86, 1.81, 23.14], [-2.81, 0.0, 23.67], [-1.44, 2.99, 23.69], [-2.87, 4.08, 24.2], [-12.76, 2.82, 6.65], [-12.75, 1.03, 7.13], [-0.0, 3.79, 7.21], [-12.76, 5.09, 7.56], [-0.0, 3.54, 9.04], [-14.17, 1.75, 9.52], [-12.76, 4.71, 9.49], [-0.0, 5.85, 9.99], [-12.75, 4.25, 11.34], [-12.75, 2.47, 11.85], [0.0, 5.41, 11.85], [-12.75, 0.68, 12.37], [-14.17, 4.94, 13.69], [0.0, 3.15, 14.21], [-12.75, 0.21, 14.21], [0.0, 1.36, 14.73], [-12.75, 5.62, 16.05], [-12.75, 3.83, 16.57], [-14.17, 0.89, 16.57], [-12.75, 2.04, 17.09], [0.0, 0.42, 18.41], [0.0, 4.51, 18.92], [-12.75, 1.57, 18.92], [-0.0, 2.73, 19.45], [-12.76, 1.11, 20.77], [-12.75, 5.21, 21.28], [-0.0, 2.27, 21.3], [-12.75, 3.42, 21.79], [-14.16, 1.8, 23.17], [-0.0, -0.03, 23.51], [-12.73, 3.01, 23.64], [0.01, 4.07, 24.14], [-9.28, 4.79, 39.42], [-11.64, 0.32, 38.72], [-11.65, 3.37, 38.72], [-9.28, 1.85, 38.16], [-9.28, 4.78, 36.31], [-11.64, 1.85, 36.34], [-9.28, 1.84, 34.73], [-11.64, 3.32, 33.89], [-11.64, 0.37, 33.89], [-9.28, 4.78, 33.05], [-9.28, 1.84, 31.43], [-11.64, 4.78, 31.43], [-9.27, 4.78, 29.79], [-11.64, 0.4, 29.02], [-11.63, 3.33, 28.98], [-9.28, 1.89, 28.15], [-9.44, 4.83, 26.46], [-11.69, 1.78, 26.52], [-14.01, 4.79, 39.42], [-2.2, 0.32, 38.72], [-2.2, 3.37, 38.72], [-14.01, 1.85, 38.16], [-14.01, 4.78, 36.31], [-2.19, 1.85, 36.34], [-14.0, 1.84, 34.73], [-2.19, 3.32, 33.89], [-2.19, 0.37, 33.89], [-14.0, 4.78, 33.05], [-14.0, 1.84, 31.43], [-2.19, 4.78, 31.43], [-14.01, 4.77, 29.83], [-2.19, 0.4, 28.98], [-2.21, 3.33, 28.96], [-14.0, 1.95, 28.18], [-13.96, 4.9, 26.55], [-2.11, 1.82, 26.49], [-4.56, 4.79, 39.42], [-6.92, 0.32, 38.72], [-6.92, 3.37, 38.72], [-4.56, 1.85, 38.16], [-4.56, 4.78, 36.31], [-6.92, 1.85, 36.34], [-4.55, 1.84, 34.73], [-6.92, 3.32, 33.89], [-6.92, 0.37, 33.89], [-4.55, 4.78, 33.05], [-4.55, 1.84, 31.43], [-6.92, 4.78, 31.43], [-4.56, 4.78, 29.78], [-6.92, 0.38, 28.95], [-6.92, 3.32, 28.94], [-4.55, 1.88, 28.14], [-4.47, 4.83, 26.43], [-6.95, 1.83, 26.47]], "largest_force_eV_per_A": 0.017}, "run_times": ["structure search with the learned potential PET-MAD and D3 (214 atoms): 470 s on 16 vCPUs (AMD EPYC).", "r²SCAN+rVV10 potentials and edges of a bulk crystal in our DFT code (4 atoms): 5 s on 16 vCPUs (AMD EPYC).", "HSE06 band edges of a bulk crystal in our DFT code (4 atoms): 6 s on 16 vCPUs (AMD EPYC).", "r²SCAN+rVV10 relaxation of a slab in our DFT code, 5 runs (54 to 214 atoms): 32 to 1,667 s each on 16 vCPUs (AMD EPYC, Intel Xeon).", "r²SCAN+rVV10 single point of a slab in our DFT code, 5 runs (54 to 214 atoms): 40 to 495 s each on 16 vCPUs (AMD EPYC, Intel Xeon)."]}